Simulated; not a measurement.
{"property": "nucleation of a metal on a surface: a small cluster, flat against heaped", "metal": "Sn", "atoms": 4, "substrate": "bare β-Mo₂N(001)", "series": ["Sn clusters on bare β-Mo₂N(001), by the number of atoms", "Clusters of 4 atoms on bare β-Mo₂N(001), by the metal", "Clusters of 4 Sn atoms, by the substrate"], "slab": "The slab was cut from the bulk crystal, with 4 atomic layers. The lowest 2 are held at the bulk's places. Its cell has 96 atoms. In r²SCAN+rVV10 this slab is slightly lower with weak magnetic moments, which may be an artefact of the functional.", "method": "Plane-wave PAW DFT, with a dipole correction, a 3×3 k-mesh and 0.15 eV of Gaussian smearing, from which the energies are extrapolated to none. PBEsol (cutoff 510 eV) chose the structures. r²SCAN+rVV10 (510 eV) and RPBE (510 eV) relaxed those again wherever they give a value, with no wider search. All are on r²SCAN+rVV10's lattice. In the DFT code each final energy had a search for lower electronic states with collinear spins, which doesn't try every magnetic order. There is no spin–orbit, zero-point or thermal term, and no vibrations were calculated. The free atom is in each method's lowest state, which needn't be the real atom's.", "search": "The learned potentials PET-MAD-S v1.6.0 and PET-OMat-S v1.0.0 (with D3) and a third one relaxed 450 random, grown and altered starts, and any that split or came within 4.3 Å of its periodic image was dropped. PBEsol at 450 eV on a 2×2 k-mesh shifted off Γ began to relax 18 of their low structures, and went on with 7, of which 2 had the full settings. A potential also chose some of the relaxations' steps, but every structure here ends on DFT's own forces (at most 0.06 eV/Å, or 0.08 in the other relaxed methods).", "definitions": "A cluster is heaped if an atom sits on top of others, or stands over 1.2 Å above one and clearly further from the slab, so an upright one counts. Any other is called flat, and can be tilted, puckered or even three-dimensional. Either may be a saddle. One under which a bond of the slab has parted counts apart, as reacted. Reactions, alloying and defects weren't searched for. But for their difference, the energies are of the lower of flat and heaped, and a positive binding is a gain.", "known_errors": "This method missed our own marks against measurements. In r²SCAN+rVV10, dimers' binding on metals had a median error of 47% (0.09 eV; always guessing the measured median gives 34%), too strong in 6 of 14, with the right sign in 10 of 11 changes over 0.1 eV. Lone atoms' binding, nearly all on metals, had a median error of 26% (0.53 eV; always guessing the measured median gives 15%), too strong in 21 of 26, with the right sign in 48 of 62 changes over 0.1 eV. Whether the flat cluster of six is the lower gave the observed wetting in 50 of 59 pairs, and wrongly said 'wets' in 9 and 'does not wet' in 0, while guessing that metals alone are wetted gets 50. No nitride, silica or passivated face was among these. A search of twice the effort from another seed, on 25 random pairs of this sort, ended over 0.1 eV lower for 8 of 129 structures and as much higher for 1 (by at most 1.2 eV, or 11% of that one's binding against free atoms). It found 6 forms that the first hadn't, and missed 3. With a denser mesh (and a metal one layer thicker) or a wider sheet, the binding per atom of 12 clusters of four against free atoms moved by at most 0.09 eV (2%). Heaped less flat moved by at most 0.11 eV (10% of its mean size), but for one case whose new search missed the lowest heap, by 2.0 eV.", "doubts": ["Some of these results are doubtful; see the notes after them."], "energies_eV": {"heaped less flat, for the whole cluster (positive if flat is lower)": {"PBEsol": 0.82, "r²SCAN+rVV10": 0.87, "RPBE": 0.68}, "binding per atom, against lone adatoms": {"PBEsol": -0.13, "r²SCAN+rVV10": -0.14, "RPBE": -0.08}, "binding of the last atom, against a lone adatom": {"PBEsol": -0.02, "r²SCAN+rVV10": -0.07, "RPBE": 0.01}, "binding per atom, against free atoms": {"PBEsol": 4.48, "r²SCAN+rVV10": 4.36, "RPBE": 3.43}, "binding against two clusters, of 2 and 2 atoms": {"PBEsol": 0.79, "r²SCAN+rVV10": 0.69, "RPBE": 0.72}}, "agreement_on_the_sign": {"heaped less flat, for the whole cluster (positive if flat is lower)": "all 3 methods agree", "binding per atom, against lone adatoms": "all 3 methods agree"}, "structures_in_PBEsol": {"surface_cell_ang": [[12.01, 0.0], [0.0, 12.01]], "flat": {"shape": "planar", "raised_atoms": 0, "distances_between_neighbours_ang": [3.05, 3.06, 3.11], "each_atom's_nearest_in_the_slab_ang": ["N 2.55", "Mo 2.84, Mo 2.88, Mo 2.90, Mo 2.92", "Mo 2.86, Mo 2.86, Mo 2.89, Mo 2.94", "Mo 2.82, Mo 2.86, Mo 2.89, Mo 2.91"], "heights_over_the_clean_slab's_highest_atom_but_H_ang": [2.19, 1.69, 1.68, 1.66], "largest_move_of_a_slab_atom_but_H_ang": 0.36, "bader_charge_e": -0.1, "atoms'_Hirshfeld_moments_muB": [0.0, 0.0, 0.0, 0.0], "moment_of_the_cell_muB": 0.0, "work_function_eV": 4.38, "binding_within_the_cluster_lifted_off_and_frozen_eV": 7.17, "binding_of_that_frozen_cluster_to_the_slab_eV": 10.76, "distance_to_its_periodic_image_ang": 6.0, "atoms_from_its_middle_ang": ["Sn 0.84 -0.01 0.38", "Sn 0.72 -3.02 -0.12", "Sn -2.23 0.03 -0.12", "Sn 0.67 3.00 -0.14"], "nearest_slab_atoms_ang": ["N 0.71 -0.01 -2.16", "Mo -0.80 4.44 -2.07", "Mo 2.21 -4.44 -2.07", "Mo -3.76 1.46 -2.06", "Mo 2.27 1.58 -2.05", "Mo -0.89 -1.62 -2.05", "Mo -0.78 1.48 -2.16", "Mo 2.17 4.48 -2.12", "Mo -0.75 -4.49 -2.13", "Mo 2.16 -1.51 -2.16", "Mo -3.78 -1.47 -2.12"]}, "heaped": {"shape": "three-dimensional", "raised_atoms": 1, "distances_between_neighbours_ang": [2.82, 2.82, 2.9, 3.65, 3.65], "each_atom's_nearest_in_the_slab_ang": ["Mo 2.79, Mo 2.83, Mo 2.84, Mo 2.94", "Mo 2.79, Mo 2.83, Mo 2.85, Mo 2.94", "Mo 3.59", "N 2.34"], "heights_over_the_clean_slab's_highest_atom_but_H_ang": [1.64, 1.64, 3.33, 1.97], "largest_move_of_a_slab_atom_but_H_ang": 0.26, "bader_charge_e": -0.07, "atoms'_Hirshfeld_moments_muB": [0.0, 0.0, 0.0, 0.0], "moment_of_the_cell_muB": 0.0, "work_function_eV": 4.04, "binding_within_the_cluster_lifted_off_and_frozen_eV": 8.4, "binding_of_that_frozen_cluster_to_the_slab_eV": 8.71, "distance_to_its_periodic_image_ang": 8.4, "atoms_from_its_middle_ang": ["Sn -1.03 -2.15 -0.50", "Sn 2.15 1.03 -0.50", "Sn 0.35 -0.35 1.18", "Sn -1.46 1.46 -0.17"], "nearest_slab_atoms_ang": ["N -0.94 0.94 -2.40", "Mo -2.46 2.46 -2.51", "Mo -2.43 -3.55 -2.47", "Mo 3.55 2.43 -2.47", "Mo 0.51 -3.56 -2.40", "Mo 3.56 -0.51 -2.40", "Mo -2.55 -0.64 -2.39", "Mo 0.64 2.54 -2.39", "Mo 0.57 -0.57 -2.39"]}}, "lone_adatom": {"binding_against_the_free_atom_eV": {"PBEsol": 4.62, "r²SCAN+rVV10": 4.5, "RPBE": 3.52}, "in_PBEsol": {"each_atom's_nearest_in_the_slab_ang": ["Mo 2.81, Mo 2.81, Mo 2.83, Mo 2.83"], "heights_over_the_clean_slab's_highest_atom_but_H_ang": [1.59], "largest_move_of_a_slab_atom_but_H_ang": 0.08, "bader_charge_e": -0.14, "atoms'_Hirshfeld_moments_muB": [0.0], "moment_of_the_cell_muB": 0.0, "work_function_eV": 4.14}}, "free_atom's_unpaired_electrons": {"PBEsol": 2.0, "r²SCAN+rVV10": 2.0, "RPBE": 2.0}, "clean_slab_in_PBEsol": {"work_function_eV": 3.91}, "other_runs": "Those of the lone adatom, the clean slab and the other references are in this pair's record of two atoms, and each smaller cluster's in its own.", "notes_on_the_results": {"doubts": ["The program questioned the state or energy of the free atom in PBEsol (fractionally_occupied_shell).", "The clean slab is magnetic in r²SCAN+rVV10, which may be an artefact, and the energies there include whatever of that magnetism the metal quenches."]}, "run_times": ["relaxations with a learned potential, and not DFT, 5 runs (100 atoms): 1 to 21 s each on one shared H100.", "search for a cluster's structures on the learned potential PET-MAD-S v1.6.0 (100 atoms): 491 s on 8 vCPUs (Intel Xeon).", "search for a cluster's structures on the learned potential PET-OMat-S v1.0.0 (100 atoms): 655 s on 8 vCPUs (AMD EPYC).", "PBEsol points of a first look at a cluster, in the DFT code, 6 runs (100 atoms): 76 to 137 s each on 8 vCPUs (AMD EPYC, AMD EPYC 9755, Intel Xeon).", "PBEsol points of a first look at a cluster (first steps chosen on PET-OMat-S v1.0.0, corrected to them), in the DFT code, 6 runs (100 atoms): 83 to 139 s each on 8 vCPUs (AMD EPYC, AMD EPYC 9755, Intel Xeon).", "PBEsol points of a first look at a cluster (first steps chosen on PET-MAD-S v1.6.0, corrected to them), in the DFT code, 6 runs (100 atoms): 89 to 192 s each on 8 vCPUs (AMD EPYC, AMD EPYC 9755, Intel Xeon).", "PBEsol points that relax a cluster (first steps chosen on PET-OMat-S v1.0.0, corrected to them), in the DFT code, 2 runs (100 atoms): 108 to 162 s each on 8 vCPUs (AMD EPYC, Intel Xeon).", "PBEsol points that relax a cluster (first steps chosen on PET-MAD-S v1.6.0, corrected to them), in the DFT code, 5 runs (100 atoms): 154 to 515 s each on 8 vCPUs (AMD EPYC, Intel Xeon).", "PBEsol points that relax a cluster, with the search for lower states (first steps chosen on PET-OMat-S v1.0.0, corrected to them), in the DFT code (100 atoms): 355 s on 32 vCPUs (AMD EPYC).", "PBEsol points that relax a cluster, with the search for lower states (first steps chosen on PET-MAD-S v1.6.0, corrected to them), in the DFT code (100 atoms): 394 s on 32 vCPUs (AMD EPYC).", "r²SCAN+rVV10 points that relax a cluster, with the search for lower states (first steps chosen on PET-OMat-S v1.0.0, corrected to them), in the DFT code (100 atoms): 616 s on 32 vCPUs (AMD EPYC).", "RPBE points that relax a cluster, with the search for lower states (first steps chosen on PET-OMat-S v1.0.0, corrected to them), in the DFT code (100 atoms): 1,192 s on 32 vCPUs (Intel Xeon).", "PBEsol single points of a cluster lifted off its slab, with the search for lower states, in the DFT code, 2 runs (4 atoms): 48 to 71 s each on 8 vCPUs (Intel Xeon).", "r²SCAN+rVV10 points that relax a cluster, with the search for lower states (first steps chosen on PET-MAD-S v1.6.0, corrected to them), in the DFT code (100 atoms): 997 s on 32 vCPUs (AMD EPYC).", "RPBE points that relax a cluster, with the search for lower states (first steps chosen on PET-MAD-S v1.6.0, corrected to them), in the DFT code (100 atoms): 612 s on 32 vCPUs (AMD EPYC)."]}